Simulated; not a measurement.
{"material": "Fd-3m PrPt₂(100) on I4₁/a BaMoO₄(001)", "family": "metals on semiconductors and insulators", "design": {"substrate": "BaMoO4", "film": "PrPt2", "fit": 1}, "method": "One abrupt interface between two stoichiometric slabs in vacuum, at 0 K, with the film strained to the substrate. Indices are on the axes of each space group's standard setting. Each crystal was relaxed beforehand in r²SCAN+rVV10 in VASP. The learned potential PET-MAD ranked its faces and endings, and with D3 chose the arrangement, and but for magnetic metals and some other magnets set the film's thinning and inner displacements and each slab's far face, which DFT holds as they are. r²SCAN+rVV10 in our DFT code (PAW, 480 eV, dipole correction) relaxed up to 6 Å on each side of the interface, and the same atoms of each slab alone, for up to three pairs of endings. The values are those of the pair with the highest work of separation less the cost of its two cuts, which is the potential's less what the bare slabs gain in DFT. Band edges are those of the unstrained bulk crystals in HSE06, plus any spin–orbit shift from r²SCAN in VASP, lined up by the atoms' potentials in each slab's middle, and followed to the interface along any field there.", "check_against_measurements": {"summary": "The barriers were compared with published measurements on 249 pairs, whatever face was measured and with a pair's two barriers related by its measured gap, and were 0.45 eV off for electrons and 0.53 for holes (root mean square), with the largest misses on wide gaps. Their differences between two substrates under one metal beat predicting none, though for electrons only narrowly without the gaps of over 5 eV, but those between two metals on one substrate didn't: they were 0.44 eV off against 0.38, though 70% of those measured at 0.2 eV or more had the right sign. The works were compared with those of 62 pairs, mostly from liquid drops on ceramics or glass and then raised by 28% (the median by which the solid metals' calculated surface energies exceed their liquids' measured surface tensions), and were 0.76 J/m² too high on average, most of all on nitrides, SiC and diamond, and their differences were worse than predicting none (1.04 against 0.54 J/m²). The dipole is unchecked. Where two metals' barriers were calculated to differ by 0.65 eV or more, the measured difference was typically a third of that, so a ranking of metals is the calculation's, and may not hold in real contacts. The 25 electron barriers that were calculated at 0.6 eV or less, with 1.5 eV or more for holes, were 0.5 eV too low on average. About a fifth of the library was added after this comparison: most of its magnets, ordered alloys and semimetals, every crystal of over 24 atoms, and those with Pr, Nd or a noble gas. Eleven electron barriers with those metals, seven of them Cr's, were then 0.77 eV off, or 0.43 without Cr on BN, which was 2.2 eV too low. Three more were stopped unfinished.", "properties": {"electron barrier": {"bar": "missed, with an error in a change of substrate of 0.63 eV, against a bar of 0.40 and 1.31 for predicting no change", "least_change_taken_as_resolved": "0.65 eV"}, "hole barrier": {"bar": "missed, with an error in a change of substrate of 0.80 eV, against a bar of 0.40 and 1.71 for predicting no change", "least_change_taken_as_resolved": "0.8 eV"}}, "failed": {"a barrier's change between two metals on one substrate": "an error of 0.44 eV, against a bar of 0.40 and 0.38 for predicting no change", "work of separation": "an error in a change of 1.04 J/m², against a bar of 0.45 and 0.54 for predicting no change"}}, "known_limit": "Against measurements of liquid metals on crystals with a gap, this method's works of separation did worse than predicting no change. They are those of ideal, clean faces, and can be many times the measured ones, above all on diamond, SiC and nitrides. Our DFT code often warns that a k-mesh, which is shifted off Γ, lacks the crystal's symmetry. For 107 bulk crystals with that warning, the HSE06 gaps were within 0.1 eV of VASP's. Its effect on the slabs is untested.", "warnings": ["The 4f electrons of Pr are held in the core, as for a trivalent atom, by pslibrary's PAW files with an added f projector that was set by agreement with VASP.", "Nothing tests how far the two crystals would react in time, or whether this interface could be grown. Other faces, endings or oxygen contents can give very different values."], "substrate": {"formula": "BaMoO4", "space_group": "I4_1/a", "lattice_lengths_A": [5.588, 5.588, 12.626], "face": "(001)", "cells_in_the_ending": 1, "outer_planes_before_relaxing": "O₂, BaMo at 1.0 Å, O₂ at 2.0 Å", "on_the_relaxed_bare_face": "each element's outermost atom lies at a depth of 0.0 Å for O, 0.9 Å for Ba and 1.0 Å for Mo", "hse06_gap_eV": 5.52, "r2scan_rvv10_gap_without_spin_orbit_coupling_eV": 4.45, "spin_orbit_coupling_included": true, "bare_ionisation_energy_eV": 7.99, "bare_electron_affinity_eV": 2.47}, "film": {"formula": "PrPt2", "space_group": "Fd-3m", "lattice_lengths_A": [7.769, 7.769, 7.769], "face": "(100)", "cells_in_the_ending": 1, "outer_planes_before_relaxing": "Pt, Pr at 1.0 Å, Pt₂ at 1.9 Å, Pr at 2.9 Å (the cut goes through a plane of Pt₂, and leaves it partly filled, with Pt)", "on_the_relaxed_bare_face": "each element's outermost atom lies at a depth of 0.0 Å for Pt and 0.4 Å for Pr", "note": "The lattice lengths are the unstrained crystal's, and the bare levels the strained film's.", "bare_work_function_eV": 3.7}, "fit": "1 cell of PrPt₂(100) on 1 of BaMoO₄(001), with [01-1] along [100], in 31.2 Å² and 54 atoms; the film is strained by +1.7% and +1.7% in the plane and −2.2% along its normal", "values": {"electron_barrier_eV": 1.06, "hole_barrier_eV": 4.47, "work_of_separation_J_per_m2": 1.33, "shortest_distance_across_A": 2.19, "interface_dipole_eV": 0.18}, "standard_errors": {"work_of_separation_J_per_m2": 0.11, "electron_barrier_eV": 0.29, "hole_barrier_eV": 0.29, "interface_dipole_eV": 0.1, "shortest_distance_across_A": 0.1}, "definitions": {"electron_barrier_eV": "The substrate's conduction edge less the Fermi level.", "hole_barrier_eV": "The Fermi level less the substrate's valence edge.", "work_of_separation_J_per_m2": "The energy to part the interface into two relaxed slabs, with the film still strained.", "shortest_distance_across_A": "The shortest distance between an atom of the substrate and one of the film.", "interface_dipole_eV": "How far joining raises the film's levels against the substrate's, from where a common vacuum level puts them.", "standard_errors": "Rough allowances for tied endings, a field in a slab, charge in r²SCAN's bands or a semimetal's gap on the k-mesh. They aren't statistical, and leave out the method's own error."}, "search": ["the learned potential PET-MAD, with D3's dispersion, relaxed 48 placings of 3 pairs of endings, and has a work of separation of 1.39 J/m² for this one", "BaMoO₄ ends, before relaxing and in one cell of its face, in O₂, BaMo at 1.0 Å, O₂ at 2.0 Å", "PrPt₂ ends, before relaxing and in one cell of its face, in Pt, Pr at 1.0 Å, Pt₂ at 1.9 Å, Pr at 2.9 Å (the cut goes through a plane of Pt₂, and leaves it partly filled, with Pt)", "the potential has no spin, and was given La in place of Pr"], "other_endings": ["in the same DFT with PrPt₂ ending in Pt₂, Pr at 1.0 Å, Pt₂ at 1.9 Å, Pr at 2.9 Å, which ranks 0.06 J/m² behind: electron barrier 0.62 eV, hole barrier 4.91 eV, dipole +1.14 eV and work of separation 1.23 J/m², with a bare work function of 4.23 eV for PrPt₂ and Pr–O nearest across (its joined cell's furthest atom, of Pr, moved 0.66 Å)", "in the same DFT with PrPt₂ ending in Pr, Pt₂ at 1.0 Å, Pr at 1.9 Å, Pt₂ at 2.9 Å, which ranks 0.09 J/m² behind: electron barrier 0.47 eV, hole barrier 5.05 eV, dipole −0.01 eV and work of separation 1.11 J/m², with a bare work function of 2.93 eV for PrPt₂ and Pr–O nearest across (its joined cell's furthest atom, of O, moved 0.16 Å)", "another pair of endings ties with the first, in this ranking or in the potential's alone, so its values could have come first"], "bonding": "shortest distance across 2.19 Å (Pt–O, the film's atom first); contacts within 1.17 times their covalent radii and 0.7 Å of both atoms' shortest: Pt–O 3.2 per nm² at 2.19 Å, Pr–O 6.4 per nm² at 2.34–2.42 Å, Pt–Mo 3.2 per nm² at 2.72 Å", "structure": {"cell_A": [[5.588, 0.0, 0.0], [0.0, 5.588, 0.0], [0.0, 0.0, 43.2]], "symbols": "O O Ba Mo O O O O Ba Mo O O O O Ba Mo O O O O Ba Mo O O O O Ba Mo O O O O Ba Mo O O Pt Pr Pt Pt Pr Pt Pt Pr Pt Pt Pr Pt Pt Pr Pt Pt Pr Pt", "substrate_atoms": 36, "positions_from_the_learned_potential_A": [[1.22, 3.56, 6.66], [4.35, 2.03, 6.66], [2.79, 5.59, 7.6], [5.58, 2.79, 7.65], [4.81, 4.1, 8.6], [0.78, 1.48, 8.59], [3.49, 1.49, 9.76], [2.09, 4.09, 9.76], [5.59, 0.0, 10.74], [2.79, 2.79, 10.74], [1.5, 2.1, 11.73], [4.09, 3.49, 11.73], [4.09, 0.69, 12.91], [1.5, 4.9, 12.91], [0.0, 2.79, 13.9], [2.79, 0.0, 13.9], [2.1, 1.3, 14.89], [3.49, 4.29, 14.89], [0.69, 4.29, 16.06], [4.9, 1.3, 16.06], [2.79, 2.79, 17.05], [0.0, 0.0, 17.05], [4.29, 4.9, 18.05], [1.3, 0.69, 18.05], [1.3, 3.49, 19.22], [4.29, 2.1, 19.22], [2.8, 0.0, 20.17], [0.01, 2.78, 20.19], [4.9, 4.07, 21.19], [0.66, 1.45, 21.17], [3.33, 1.38, 22.97], [2.15, 4.02, 22.38], [5.58, 5.53, 23.29], [2.56, 2.85, 23.62], [0.94, 2.2, 24.17], [4.12, 3.6, 24.46], [5.57, 4.23, 36.54], [2.77, 3.12, 36.21], [1.35, 0.46, 35.07], [4.2, 0.46, 35.06], [5.57, 3.04, 34.1], [2.77, 1.8, 33.18], [2.77, 4.57, 33.2], [5.56, 0.3, 32.24], [4.17, 3.16, 31.26], [1.38, 3.16, 31.26], [2.77, 0.33, 30.3], [5.52, 4.56, 29.35], [0.04, 1.78, 29.35], [2.79, 3.08, 28.39], [1.37, 0.3, 27.47], [4.11, 0.48, 27.48], [0.04, 2.91, 26.2], [2.7, 4.41, 25.85]], "relaxed_positions_A": [[1.22, 3.56, 6.66], [4.35, 2.03, 6.66], [2.79, 5.59, 7.6], [5.58, 2.79, 7.65], [4.81, 4.1, 8.6], [0.78, 1.48, 8.59], [3.49, 1.49, 9.76], [2.09, 4.09, 9.76], [5.59, 0.0, 10.74], [2.79, 2.79, 10.74], [1.5, 2.1, 11.73], [4.09, 3.49, 11.73], [4.09, 0.69, 12.91], [1.5, 4.9, 12.91], [0.0, 2.79, 13.9], [2.79, 0.0, 13.9], [2.1, 1.3, 14.89], [3.49, 4.29, 14.89], [0.69, 4.29, 16.06], [4.9, 1.3, 16.06], [2.79, 2.79, 17.05], [0.0, 0.0, 17.05], [4.29, 4.9, 18.05], [1.3, 0.69, 18.05], [1.3, 3.49, 19.22], [4.29, 2.1, 19.22], [2.79, 0.03, 20.27], [-0.0, 2.79, 20.2], [4.89, 4.08, 21.18], [0.63, 1.46, 21.18], [3.3, 1.33, 22.84], [2.09, 4.03, 22.37], [5.55, 5.54, 23.35], [2.57, 2.81, 23.55], [0.98, 2.15, 24.17], [4.16, 3.5, 24.34], [5.58, 4.18, 36.43], [2.78, 3.07, 36.1], [1.37, 0.41, 34.96], [4.21, 0.4, 34.95], [5.58, 2.98, 33.99], [2.79, 1.74, 33.07], [2.79, 4.52, 33.09], [5.58, 0.25, 32.13], [4.19, 3.11, 31.15], [1.39, 3.11, 31.15], [2.79, 0.29, 30.2], [5.54, 4.56, 29.29], [0.07, 1.78, 29.22], [2.82, 3.01, 28.32], [1.39, 0.25, 27.39], [4.14, 0.4, 27.41], [0.05, 2.92, 26.17], [2.75, 4.36, 25.78]], "largest_force_eV_per_A": 0.07}, "run_times": ["structure search with the learned potential PET-MAD and D3 (54 atoms): 170 s on 16 vCPUs (AMD EPYC).", "r²SCAN+rVV10 potentials and edges of a bulk crystal in our DFT code (12 atoms): 6 s on 16 vCPUs (AMD EPYC).", "HSE06 band edges of a bulk crystal in our DFT code (12 atoms): 9 s on 16 vCPUs (AMD EPYC).", "r²SCAN+rVV10 relaxation of a slab in our DFT code, 7 runs (18 to 54 atoms): 51 to 203 s each on 16 vCPUs (AMD EPYC, Intel Xeon).", "r²SCAN+rVV10 single point of a slab in our DFT code, 7 runs (18 to 54 atoms): 13 to 85 s each on 16 vCPUs (AMD EPYC)."]}